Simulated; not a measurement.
{"formula": "KCmMo2O8", "space_group": "I-4", "property": "magnetic ground state among collinear orders", "method": {"name": "r²SCAN", "program": "dft", "known_error": "On compounds of Ce, Yb and the actinides in our tests, it told rightly whether a magnet has a net moment or is an antiferromagnet in 29 of 41, and gave moments to 30 of 43 that have no magnetic order."}, "notes": ["The moments are spins alone, and a site's is that within a sphere whose radius is about 0.4 of its atom's shortest bond.", "The values with spin–orbit coupling rest on a further run, with no atom moved and the spins started along c. All the others leave it out.", "Nearly all the compounds of Cm from which the hull is built are copies of like elements' compounds, so a missing competing phase is likelier than usual.", "In a wide-gap oxide of Ti, V, Nb, Ta, Mo or W, the gap in r²SCAN is typically 0 to 15% below the measured edge of absorption, by our tests.", "With spin–orbit coupling a gap in r²SCAN is usually too narrow, so it needn't be nearer the real one than the gap without."], "caution": "Some of these results are doubtful; see the notes after them.", "values": {"magnetic_order": "antiferromagnetic", "kind_of_order_is_decided_in_this_method": true, "net_moment_μB_per_formula_unit": 0.0, "site_moments_μB": {"Cm": [6.55, -6.55]}, "with_spin_orbit": {"sizes_of_spin_moments_μB": {"Cm": 6.37}}, "without_it_on_the_same_k_points": {"sizes_of_spin_moments_μB": {"Cm": 6.55}}, "list_of_orders": [{"order": "the ground state's order (spins opposed in all of the Cm–Cm pairs at 5.37 Å and half at 7.03 Å)", "energy_meV_per_magnetic_atom": -0.9}, {"order": "spins opposed in half of the Cm–Cm pairs at 5.37 Å and half at 7.03 Å", "energy_meV_per_magnetic_atom": -0.5}, {"order": "spins opposed in none of the Cm–Cm pairs at 5.37 Å and all at 7.03 Å", "energy_meV_per_magnetic_atom": -0.2}, {"order": "parallel spins", "energy_meV_per_magnetic_atom": 0}]}, "structure": {"cell": {"a": 5.37, "c": 11.821}, "sites": [["K", "2a", 0, 0, 0], ["Cm", "2c", 0, 0.5, 0.25], ["Mo", "2b", 0, 0, 0.5], ["Mo", "2d", 0, 0.5, 0.75], ["O", "8g", 0.1252, 0.2386, 0.4128], ["O", "8g", 0.1587, 0.7355, 0.8266]], "relaxed_in": "r²SCAN", "starting_structure": "a guess, made by putting other elements into another crystal's structure, with its cell estimated from like compounds, by learned potentials and a fit to DFT's volumes"}, "ground_state": {"method": "r²SCAN", "program": "dft", "energy_above_hull_meV_per_atom": 10}, "notes_on_the_results": {"notes": ["By their coarse meshes of k-points, the list's energies can be several meV off.", "The lowest orders that were compared lie within 1 meV per magnetic atom of each other, so in this method the crystal would order only below about 10 K, if at all, unless other pairs of spins couple more strongly.", "The crystal lies 10 meV per atom above another structure of this formula, one built by analogy with a form of KSmMo₂O₈, in space group Pbcn.", "Spins are opposed in all of the Cm–Cm pairs at 5.37 Å and in half at 7.03 Å. The spins form alternating (110) layers, 3.8 Å apart.", "This is the lowest state found from four collinear starts. The list's distances and energies, per Cm, are from rougher runs with fewer k-points, on the structure relaxed from parallel spins. With the full k-points, and relaxed only where that promised a gain, this state lies 0.8 meV per Cm below parallel spins. Relaxing this order promised next to no gain, so its structure is the one to which the parallel start relaxed."]}}